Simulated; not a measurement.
{"material": "C2/m In₂Si₂O₇(110) on Fm-3m CaF₂(111)", "family": "junctions of semiconductors and insulators", "design": {"substrate": "CaF2", "film": "In2Si2O7", "fit": 1}, "method": "One abrupt interface between two stoichiometric slabs in vacuum, at 0 K, with the film strained to the substrate. Indices are on the axes of each space group's standard setting. Each crystal was relaxed beforehand in r²SCAN+rVV10 in VASP. The learned potential PET-MAD ranked its faces and endings, and with D3 chose the arrangement, and but for magnetic metals and some other magnets set the film's thinning and inner displacements and each slab's far face, which DFT holds as they are. r²SCAN+rVV10 in our DFT code (PAW, 480 eV, dipole correction) relaxed up to 6 Å on each side of the interface, and the same atoms of each slab alone, for up to three pairs of endings. The values are those of the pair with the highest work of separation less the cost of its two cuts, which is the potential's less what the bare slabs gain in DFT. Band edges are those of the unstrained bulk crystals in HSE06, plus any spin–orbit shift from r²SCAN in VASP, lined up by the atoms' potentials in each slab's middle, and followed to the interface along any field there.", "check_against_measurements": {"summary": "The valence offsets were compared with published measurements on 103 pairs, whatever face was measured, and the conduction offsets on 40, many of them derived from measured gaps. They were 0.91 and 0.93 eV off (root mean square). Half of the valence offsets were within 0.38 eV, but 19 missed by over 1 eV, and the worst by 3.9 eV. Sorted afterwards, those with a face that is said to be made neutral by a partly filled plane, or with a warning of a field, did no better than predicting no change, and those with a gap of over 6 eV were about 1.2 eV off. The work and the dipole are unchecked. About a fifth of the library was added after this comparison: most of its magnets, ordered alloys and semimetals, every crystal of over 24 atoms, and those with Pr, Nd or a noble gas.", "properties": {"valence offset": {"bar": "missed, with a mean error in a change of 0.92 eV, against a bar of 0.35 and 1.76 for predicting no change", "least_change_taken_as_resolved": "0.95 eV"}, "conduction offset": {"bar": "missed, with a mean error in a change of 0.70 eV, against a bar of 0.35 and 1.42 for predicting no change", "least_change_taken_as_resolved": "0.95 eV"}}}, "known_limit": "Our DFT code often warns that a k-mesh, which is shifted off Γ, lacks the crystal's symmetry. For 107 bulk crystals with that warning, the HSE06 gaps were within 0.1 eV of VASP's. Its effect on the slabs is untested.", "warnings": ["Nothing tests how far the two crystals would react in time, or whether this interface could be grown. Other faces, endings or oxygen contents can give very different values."], "caution": "Some of these results are doubtful; see the notes after them.", "substrate": {"formula": "CaF2", "space_group": "Fm-3m", "lattice_lengths_A": [5.427, 5.427, 5.427], "face": "(111)", "cells_in_the_ending": 1, "outer_planes_before_relaxing": "F, Ca at 0.8 Å, F at 1.6 Å", "on_the_relaxed_bare_face": "each element's outermost atom lies at a depth of 0.0 Å for F and 0.8 Å for Ca", "hse06_gap_eV": 9.49, "r2scan_rvv10_gap_without_spin_orbit_coupling_eV": 7.94, "spin_orbit_coupling_included": false, "bare_ionisation_energy_eV": 9.65, "bare_electron_affinity_eV": 0.16}, "film": {"formula": "In2Si2O7", "space_group": "C2/m", "lattice_lengths_A": [6.643, 8.621, 4.704], "face": "(110)", "cells_in_the_ending": 1, "outer_planes_before_relaxing": "O₂, In at 0.4 Å, Si at 0.9 Å, O at 1.6 Å", "on_the_relaxed_bare_face": "each element's outermost atom lies at a depth of 0.0 Å for O, 0.7 Å for In and 0.9 Å for Si", "note": "The lattice lengths are the unstrained crystal's, and the bare levels the strained film's.", "hse06_gap_eV": 4.78, "r2scan_rvv10_gap_without_spin_orbit_coupling_eV": 3.6, "spin_orbit_coupling_included": true, "bare_ionisation_energy_eV": 8.66, "bare_electron_affinity_eV": 3.89}, "fit": "3 cells of In₂Si₂O₇(110) on 6 of CaF₂(111), with [1-1-2] along [10-1], in 76.5 Å² and 240 atoms; the film is strained by +2.6% and −2.0% in the plane and −0.2% along its normal", "values": {"valence_offset_eV": 1.75, "conduction_offset_eV": -2.96, "work_of_separation_J_per_m2": 1.06, "shortest_distance_across_A": 2.14, "interface_dipole_eV": 0.76, "alignment": "straddling (type I), with the lower conduction edge in In₂Si₂O₇ and the higher valence edge in In₂Si₂O₇"}, "standard_errors": {}, "definitions": {"valence_offset_eV": "The film's valence edge less the substrate's.", "conduction_offset_eV": "The film's conduction edge less the substrate's.", "work_of_separation_J_per_m2": "The energy to part the interface into two relaxed slabs, with the film still strained.", "shortest_distance_across_A": "The shortest distance between an atom of the substrate and one of the film.", "interface_dipole_eV": "How far joining raises the film's levels against the substrate's, from where a common vacuum level puts them."}, "search": ["the learned potential PET-MAD, with D3's dispersion, relaxed 32 placings, and has a work of separation of 1.05 J/m² for this one", "CaF₂ ends, before relaxing and in one cell of its face, in F, Ca at 0.8 Å, F at 1.6 Å", "In₂Si₂O₇ ends, before relaxing and in one cell of its face, in O₂, In at 0.4 Å, Si at 0.9 Å, O at 1.6 Å"], "other_endings": [], "bonding": "shortest distance across 2.14 Å (In–F, the film's atom first); contacts within 1.17 times their covalent radii and 0.7 Å of both atoms' shortest: In–F 5.2 per nm² at 2.14–2.27 Å, O–Ca 6.5 per nm² at 2.33–2.59 Å", "structure": {"cell_A": [[-7.675, 0.0, 0.0], [1.919, -9.97, 0.0], [0.0, 0.0, 51.84]], "symbols": "F Ca F F Ca F F Ca F F Ca F F Ca F F Ca F F Ca F F Ca F F Ca F F Ca F F Ca F F Ca F F Ca F F Ca F F Ca F F Ca F F Ca F F Ca F F Ca F F Ca F F Ca F F Ca F F Ca F F Ca F F Ca F F Ca F F Ca F F Ca F F Ca F F Ca F F Ca F F Ca F F Ca F F Ca F F Ca F F Ca F O O In Si O O O Si In O O O O In Si O O O Si In O O O O In Si O O O Si In O O O O In Si O O O Si In O O O O In Si O O O Si In O O O O In Si O O O Si In O O O O In Si O O O Si In O O O O In Si O O O Si In O O O O In Si O O O Si In O O O O In Si O O O Si In O O O O In Si O O O Si In O O O O In Si O O O Si In O O", "substrate_atoms": 108, "positions_from_the_learned_potential_A": [[-3.83, -6.64, 6.64], [-1.92, -5.54, 7.45], [-3.83, -4.43, 8.24], [-1.92, -5.54, 9.78], [-3.84, -4.43, 10.56], [-3.84, -6.65, 11.35], [-3.84, -4.43, 12.92], [-3.84, -6.65, 13.7], [-1.92, -5.54, 14.49], [-3.84, -6.65, 16.05], [-1.92, -5.54, 16.84], [-3.84, -4.43, 17.62], [-1.93, -5.53, 19.21], [-3.85, -4.44, 19.95], [-3.9, -6.75, 20.73], [-3.85, -4.59, 22.19], [-3.96, -6.75, 23.04], [-3.1, -5.23, 24.46], [-5.75, -3.32, 6.64], [-3.84, -2.22, 7.45], [-5.75, -1.11, 8.24], [-3.84, -2.22, 9.78], [-5.76, -1.11, 10.56], [-5.76, -3.32, 11.35], [-5.76, -1.11, 12.92], [-5.76, -3.32, 13.7], [-3.84, -2.22, 14.49], [-5.76, -3.32, 16.05], [-3.84, -2.22, 16.84], [-5.76, -1.11, 17.62], [-3.83, -2.21, 19.22], [-5.76, -1.1, 19.95], [-5.8, -3.35, 20.77], [-5.81, -1.12, 22.26], [-5.64, -3.32, 23.07], [-3.73, -2.23, 23.29], [0.0, -6.64, 6.64], [-5.75, -5.54, 7.45], [0.0, -4.43, 8.24], [-5.76, -5.54, 9.78], [-0.0, -4.43, 10.56], [0.0, -6.65, 11.35], [0.0, -4.43, 12.92], [0.0, -6.65, 13.7], [-5.76, -5.54, 14.49], [0.0, -6.65, 16.05], [-5.76, -5.54, 16.84], [0.0, -4.43, 17.62], [-5.76, -5.53, 19.18], [-0.01, -4.44, 20.0], [0.03, -6.63, 20.78], [-0.1, -4.52, 22.46], [0.03, -6.66, 23.28], [-5.79, -5.38, 24.03], [-1.91, -3.32, 6.64], [0.0, -2.22, 7.45], [-1.91, -1.11, 8.24], [0.0, -2.22, 9.78], [-1.92, -1.11, 10.56], [-1.92, -3.32, 11.35], [-1.92, -1.11, 12.92], [-1.92, -3.32, 13.7], [0.0, -2.22, 14.49], [-1.92, -3.32, 16.05], [0.0, -2.22, 16.84], [-1.92, -1.11, 17.62], [-0.01, -2.22, 19.2], [-1.89, -1.1, 20.02], [-1.9, -3.31, 20.84], [-1.75, -1.0, 22.38], [-1.94, -3.43, 23.2], [0.15, -2.2, 23.96], [-1.91, -9.97, 6.64], [0.0, -8.86, 7.45], [-1.91, -7.75, 8.24], [0.0, -8.86, 9.78], [-1.92, -7.75, 10.56], [-3.84, -0.0, 11.35], [-1.92, -7.75, 12.92], [-3.84, 0.0, 13.7], [0.0, -8.86, 14.49], [-3.84, 0.0, 16.05], [0.0, -8.86, 16.84], [-1.92, -7.75, 17.62], [-0.02, -8.86, 19.19], [-1.91, -7.73, 19.99], [-1.9, -9.93, 20.79], [-1.88, -7.5, 22.38], [-3.85, -0.07, 23.06], [-0.29, -8.83, 24.15], [-5.75, -9.97, 6.64], [-3.84, -8.86, 7.45], [-5.75, -7.75, 8.24], [-3.84, -8.86, 9.78], [-5.76, -7.75, 10.56], [0.0, -0.0, 11.35], [-5.76, -7.75, 12.92], [0.0, 0.0, 13.7], [-3.84, -8.86, 14.49], [0.0, 0.0, 16.05], [-3.84, -8.86, 16.84], [-5.76, -7.75, 17.62], [-3.81, -8.87, 19.17], [-5.79, -7.76, 19.94], [-5.72, -9.92, 20.73], [-5.89, -7.77, 22.41], [-5.65, -9.94, 23.14], [-3.7, -8.85, 23.72], [-3.25, -1.48, 44.98], [-7.19, -2.04, 45.2], [-7.13, -0.07, 44.53], [-2.83, -0.06, 44.27], [-1.34, -0.14, 43.51], [-2.0, -9.76, 43.09], [-6.47, -0.33, 42.58], [-1.8, -3.42, 41.92], [-0.74, -0.24, 41.45], [-5.89, -8.11, 41.13], [-1.7, -2.1, 40.96], [-0.34, -9.73, 39.92], [-6.94, -0.39, 39.9], [-3.24, -1.63, 39.49], [-0.22, -8.36, 39.02], [1.23, -8.23, 38.29], [-0.08, -1.79, 37.89], [-2.67, -2.0, 37.49], [-1.22, -1.87, 36.76], [-5.87, -8.6, 36.29], [-2.17, -9.84, 35.88], [-1.1, -0.51, 35.86], [0.27, -8.14, 34.75], [-3.14, -2.13, 34.73], [-2.63, -0.04, 34.32], [-6.01, -0.13, 33.86], [-1.36, -3.32, 33.12], [-7.15, -0.21, 32.72], [-2.07, -0.42, 32.32], [-0.61, -0.28, 31.59], [-3.99, -0.37, 31.12], [-0.28, -1.61, 30.71], [1.42, -8.89, 30.7], [-3.59, -9.85, 29.69], [-2.62, -0.55, 29.46], [-0.09, -8.41, 29.17], [-2.25, -1.92, 28.66], [-0.78, -1.72, 28.0], [-3.33, -2.23, 27.48], [0.55, -8.53, 27.16], [-5.64, -8.62, 26.4], [-0.04, -2.02, 26.08], [1.92, -9.96, 25.47], [-4.02, -0.53, 25.59], [-4.53, -8.13, 44.98], [-0.8, -8.68, 45.2], [-0.73, -6.72, 44.53], [-4.11, -6.71, 44.27], [-2.62, -6.78, 43.51], [-5.2, -6.43, 43.09], [-0.07, -6.98, 42.58], [-4.99, -0.1, 41.92], [-2.02, -6.88, 41.45], [-1.41, -4.79, 41.13], [-2.98, -8.75, 40.96], [-3.53, -6.4, 39.92], [-0.55, -7.04, 39.9], [-4.52, -8.28, 39.49], [-3.42, -5.04, 39.02], [-1.96, -4.91, 38.29], [-1.36, -8.44, 37.89], [-3.95, -8.65, 37.49], [-2.5, -8.52, 36.76], [-1.4, -5.28, 36.29], [-5.37, -6.52, 35.88], [-2.38, -7.15, 35.86], [-2.93, -4.82, 34.75], [-4.42, -8.77, 34.73], [-3.91, -6.69, 34.32], [0.39, -6.78, 33.86], [-2.64, -9.97, 33.12], [-0.75, -6.85, 32.72], [-3.34, -7.06, 32.32], [-1.89, -6.93, 31.59], [-5.27, -7.02, 31.12], [-1.56, -8.26, 30.71], [-1.77, -5.57, 30.7], [0.87, -6.53, 29.62], [-3.87, -7.18, 29.49], [-3.31, -5.1, 29.14], [-3.48, -8.55, 28.71], [-2.02, -8.34, 28.0], [-4.58, -8.89, 27.59], [-2.74, -5.31, 27.11], [-1.27, -5.27, 26.36], [-1.27, -8.61, 26.06], [-1.09, -6.59, 25.41], [-5.22, -7.28, 25.62], [-0.05, -4.8, 44.98], [-3.99, -5.36, 45.2], [-3.93, -3.39, 44.53], [0.37, -3.38, 44.27], [-5.82, -3.46, 43.51], [-0.72, -3.11, 43.09], [-3.27, -3.65, 42.58], [-6.27, -6.75, 41.92], [-5.21, -3.56, 41.45], [-4.61, -1.47, 41.13], [-6.17, -5.43, 40.96], [-6.73, -3.08, 39.92], [-3.74, -3.71, 39.9], [-0.04, -4.95, 39.49], [-6.61, -1.72, 39.02], [-5.16, -1.58, 38.29], [-4.56, -5.12, 37.89], [0.53, -5.33, 37.49], [-5.7, -5.19, 36.76], [-4.59, -1.96, 36.29], [-0.89, -3.2, 35.88], [-5.58, -3.83, 35.86], [-6.12, -1.49, 34.75], [0.06, -5.45, 34.73], [0.57, -3.37, 34.32], [-2.81, -3.45, 33.86], [-5.83, -6.64, 33.12], [-3.95, -3.53, 32.72], [-6.54, -3.74, 32.32], [-5.09, -3.61, 31.59], [-0.79, -3.69, 31.12], [-4.76, -4.93, 30.71], [-4.97, -2.24, 30.7], [-2.34, -3.23, 29.63], [0.62, -3.84, 29.51], [-6.5, -1.74, 29.19], [0.97, -5.2, 28.68], [-5.25, -5.0, 27.97], [-0.16, -5.39, 27.54], [-5.9, -1.74, 27.19], [-4.47, -1.89, 26.37], [-4.63, -5.26, 25.97], [-4.82, -3.19, 25.45], [-1.0, -3.85, 25.57]], "relaxed_positions_A": [[-3.83, -6.64, 6.64], [-1.92, -5.54, 7.45], [-3.83, -4.43, 8.24], [-1.92, -5.54, 9.78], [-3.84, -4.43, 10.56], [-3.84, -6.65, 11.35], [-3.84, -4.43, 12.92], [-3.84, -6.65, 13.7], [-1.92, -5.54, 14.49], [-3.84, -6.65, 16.05], [-1.92, -5.54, 16.84], [-3.84, -4.43, 17.62], [-1.93, -5.53, 19.2], [-3.84, -4.43, 19.94], [-3.89, -6.74, 20.72], [-3.85, -4.59, 22.17], [-3.95, -6.74, 23.02], [-3.11, -5.22, 24.44], [-5.75, -3.32, 6.64], [-3.84, -2.22, 7.45], [-5.75, -1.11, 8.24], [-3.84, -2.22, 9.78], [-5.76, -1.11, 10.56], [-5.76, -3.32, 11.35], [-5.76, -1.11, 12.92], [-5.76, -3.32, 13.7], [-3.84, -2.22, 14.49], [-5.76, -3.32, 16.05], [-3.84, -2.22, 16.84], [-5.76, -1.11, 17.62], [-3.83, -2.21, 19.21], [-5.76, -1.1, 19.95], [-5.8, -3.35, 20.76], [-5.82, -1.11, 22.26], [-5.64, -3.32, 23.06], [-3.73, -2.24, 23.25], [0.0, -6.64, 6.64], [-5.75, -5.54, 7.45], [0.0, -4.43, 8.24], [-5.76, -5.54, 9.78], [-0.0, -4.43, 10.56], [0.0, -6.65, 11.35], [0.0, -4.43, 12.92], [0.0, -6.65, 13.7], [-5.76, -5.54, 14.49], [0.0, -6.65, 16.05], [-5.76, -5.54, 16.84], [0.0, -4.43, 17.62], [-5.76, -5.53, 19.17], [-0.01, -4.44, 19.99], [0.04, -6.63, 20.76], [-0.1, -4.52, 22.44], [0.03, -6.65, 23.26], [-5.79, -5.37, 24.0], [-1.91, -3.32, 6.64], [0.0, -2.22, 7.45], [-1.91, -1.11, 8.24], [0.0, -2.22, 9.78], [-1.92, -1.11, 10.56], [-1.92, -3.32, 11.35], [-1.92, -1.11, 12.92], [-1.92, -3.32, 13.7], [0.0, -2.22, 14.49], [-1.92, -3.32, 16.05], [0.0, -2.22, 16.84], [-1.92, -1.11, 17.62], [-0.0, -2.22, 19.2], [-1.89, -1.1, 20.01], [-1.9, -3.31, 20.82], [-1.74, -1.0, 22.36], [-1.94, -3.42, 23.19], [0.15, -2.2, 23.93], [-1.91, -9.97, 6.64], [0.0, -8.86, 7.45], [-1.91, -7.75, 8.24], [0.0, -8.86, 9.78], [-1.92, -7.75, 10.56], [-3.84, -0.0, 11.35], [-1.92, -7.75, 12.92], [-3.84, 0.0, 13.7], [0.0, -8.86, 14.49], [-3.84, 0.0, 16.05], [0.0, -8.86, 16.84], [-1.92, -7.75, 17.62], [-0.02, -8.86, 19.18], [-1.91, -7.73, 19.98], [-1.9, -9.93, 20.78], [-1.87, -7.49, 22.36], [-3.85, -0.08, 23.04], [-0.28, -8.83, 24.12], [-5.75, -9.97, 6.64], [-3.84, -8.86, 7.45], [-5.75, -7.75, 8.24], [-3.84, -8.86, 9.78], [-5.76, -7.75, 10.56], [0.0, -0.0, 11.35], [-5.76, -7.75, 12.92], [0.0, 0.0, 13.7], [-3.84, -8.86, 14.49], [0.0, 0.0, 16.05], [-3.84, -8.86, 16.84], [-5.76, -7.75, 17.62], [-3.81, -8.88, 19.16], [-5.78, -7.76, 19.93], [-5.72, -9.91, 20.72], [-5.88, -7.76, 22.4], [-5.65, -9.93, 23.13], [-3.69, -8.84, 23.7], [-3.25, -1.49, 44.95], [-7.19, -2.04, 45.18], [-7.13, -0.08, 44.5], [-2.83, -0.07, 44.25], [-1.34, -0.14, 43.49], [-2.0, -9.76, 43.06], [-6.47, -0.34, 42.55], [-1.8, -3.43, 41.89], [-0.74, -0.25, 41.42], [-5.89, -8.12, 41.11], [-1.7, -2.11, 40.94], [-0.34, -9.73, 39.89], [-6.94, -0.4, 39.87], [-3.24, -1.64, 39.47], [-0.22, -8.37, 39.0], [1.23, -8.24, 38.26], [-0.08, -1.8, 37.87], [-2.67, -2.01, 37.46], [-1.22, -1.88, 36.73], [-5.87, -8.61, 36.26], [-2.17, -9.85, 35.85], [-1.1, -0.51, 35.84], [0.27, -8.15, 34.72], [-3.14, -2.13, 34.71], [-2.63, -0.05, 34.3], [-6.01, -0.14, 33.83], [-1.36, -3.33, 33.09], [-7.15, -0.21, 32.7], [-2.07, -0.42, 32.3], [-0.61, -0.29, 31.56], [-3.99, -0.38, 31.09], [-0.28, -1.62, 30.69], [1.42, -8.9, 30.67], [-3.59, -9.85, 29.67], [-2.62, -0.56, 29.43], [-0.09, -8.42, 29.15], [-2.25, -1.92, 28.63], [-0.77, -1.72, 27.98], [-3.32, -2.24, 27.44], [0.54, -8.54, 27.13], [-5.65, -8.63, 26.38], [-0.02, -2.03, 26.06], [1.92, -9.97, 25.45], [-4.01, -0.53, 25.56], [-4.53, -8.13, 44.95], [-0.8, -8.69, 45.18], [-0.73, -6.72, 44.5], [-4.11, -6.71, 44.25], [-2.62, -6.79, 43.49], [-5.2, -6.44, 43.06], [-0.07, -6.98, 42.55], [-4.99, -0.11, 41.89], [-2.02, -6.89, 41.42], [-1.41, -4.8, 41.11], [-2.98, -8.76, 40.94], [-3.53, -6.41, 39.89], [-0.55, -7.04, 39.87], [-4.52, -8.28, 39.47], [-3.42, -5.05, 39.0], [-1.96, -4.91, 38.26], [-1.36, -8.45, 37.87], [-3.95, -8.66, 37.46], [-2.5, -8.52, 36.73], [-1.4, -5.29, 36.26], [-5.37, -6.53, 35.85], [-2.38, -7.16, 35.84], [-2.93, -4.82, 34.72], [-4.42, -8.78, 34.71], [-3.91, -6.7, 34.3], [0.39, -6.78, 33.83], [-2.64, -9.97, 33.09], [-0.75, -6.86, 32.7], [-3.35, -7.07, 32.3], [-1.89, -6.94, 31.56], [-5.27, -7.02, 31.09], [-1.56, -8.26, 30.69], [-1.78, -5.57, 30.67], [0.87, -6.54, 29.6], [-3.87, -7.18, 29.47], [-3.31, -5.1, 29.12], [-3.48, -8.55, 28.69], [-2.02, -8.34, 27.97], [-4.6, -8.9, 27.58], [-2.74, -5.31, 27.09], [-1.27, -5.27, 26.33], [-1.27, -8.61, 26.03], [-1.1, -6.6, 25.38], [-5.22, -7.28, 25.61], [-0.05, -4.81, 44.95], [-3.99, -5.37, 45.18], [-3.93, -3.4, 44.5], [0.37, -3.39, 44.25], [-5.82, -3.47, 43.49], [-0.72, -3.12, 43.06], [-3.27, -3.66, 42.55], [-6.27, -6.75, 41.89], [-5.21, -3.57, 41.42], [-4.61, -1.47, 41.11], [-6.18, -5.43, 40.94], [-6.73, -3.09, 39.89], [-3.74, -3.72, 39.87], [-0.04, -4.96, 39.47], [-6.61, -1.72, 39.0], [-5.16, -1.59, 38.26], [-4.56, -5.12, 37.87], [0.52, -5.33, 37.46], [-5.7, -5.2, 36.73], [-4.59, -1.96, 36.26], [-0.89, -3.2, 35.85], [-5.58, -3.84, 35.84], [-6.12, -1.5, 34.72], [0.06, -5.46, 34.71], [0.57, -3.37, 34.3], [-2.81, -3.46, 33.83], [-5.83, -6.65, 33.09], [-3.95, -3.54, 32.7], [-6.54, -3.75, 32.3], [-5.09, -3.61, 31.56], [-0.79, -3.7, 31.09], [-4.76, -4.94, 30.69], [-4.97, -2.25, 30.67], [-2.34, -3.24, 29.6], [0.62, -3.85, 29.49], [-6.5, -1.74, 29.18], [0.96, -5.2, 28.66], [-5.25, -5.0, 27.95], [-0.16, -5.41, 27.51], [-5.89, -1.74, 27.17], [-4.47, -1.89, 26.34], [-4.64, -5.26, 25.95], [-4.83, -3.19, 25.42], [-0.98, -3.86, 25.55]], "largest_force_eV_per_A": 0.044}, "notes_on_the_results": {"warnings": ["The joined cell has rearranged, moving an atom of F in CaF₂ by 1.3 Å, and another search could end elsewhere."]}, "run_times": ["structure search with the learned potential PET-MAD and D3 (240 atoms): 942 s on 16 vCPUs (AMD EPYC).", "r²SCAN+rVV10 potentials and edges of a bulk crystal in our DFT code, 2 runs (3 to 11 atoms): 7 to 9 s each on 16 vCPUs (AMD EPYC, Intel Xeon).", "HSE06 band edges of a bulk crystal in our DFT code, 2 runs (3 to 11 atoms): 5 to 8 s each on 16 vCPUs (AMD EPYC, Intel Xeon).", "r²SCAN+rVV10 relaxation of a slab in our DFT code, 3 runs (108 to 240 atoms): 91 to 403 s each on 16 vCPUs (AMD EPYC).", "r²SCAN+rVV10 single point of a slab in our DFT code, 3 runs (108 to 240 atoms): 55 to 229 s each on 16 vCPUs (AMD EPYC)."]}